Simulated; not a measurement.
{"series": "Adsorption of the monoaminosilanes on Mo(110), with half a layer of O in threefold hollows (2×1)", "what_changes": "the amino group", "about": "These values are gathered from the members' own records, and the series may have further members that aren't given here. A pair of members is compared in the methods that have both. The methods disagree on it if two put it in opposite orders, each by more than any stated margin, and it's otherwise too close to tell if one is within that margin. Signs are counted likewise. A percentage is null where the mean size is within the margin. Agreement between methods doesn't show that they're right.", "quantities": [{"quantity": "adsorption energy, in eV", "methods_and_checks": ["Plane-wave PAW DFT, with one adsorbate in a periodic slab's cell. A learned potential proposed the poses, r²SCAN+rVV10 relaxed the best, and the other functionals took its lowest structure, which they relaxed again on metals and left as it was elsewhere, so another form may be lower in them. Each value is for the lowest structure found in which the adsorbate stays whole, counted from the clean slab and the free adsorbate, and is negative for binding. A member that reacted in every start, or in effect in its lowest structure, is missing. Reactions weren't searched for and no barrier was calculated, so a member with no remark on a lower product may be only metastable too. Members can also differ in their cell, as each one's coverage shows, and unlike surfaces in their slab's thickness and in how fully they're ended."], "members": [{"member": "SiH3(NMe2)", "note": "0.9 per nm²; H bonded to the surface's Mo at 1.89 Å; the search also met a lower product of a reaction, at -2.04 eV in r²SCAN+rVV10; its class is unchecked against measurements", "r²SCAN+rVV10": -1.01, "rev-vdW-DF2": -0.91, "vdW-DF2": -0.69}, {"member": "SiH3(NiPr2)", "note": "0.9 per nm²; H bonded to the surface's Mo at 1.93 Å; the search also met a lower product of a reaction, at -2.20 eV in r²SCAN+rVV10; its class is unchecked against measurements", "r²SCAN+rVV10": -1.16, "rev-vdW-DF2": -1.04, "vdW-DF2": -0.82}, {"member": "SiH3(NSi2H6)", "note": "0.9 per nm²; H bonded to the surface's Mo at 1.98 Å; the search also met a lower product of a reaction, at -3.54 eV in r²SCAN+rVV10; its class is unchecked against measurements", "r²SCAN+rVV10": -1.04, "rev-vdW-DF2": -0.91, "vdW-DF2": -0.68}], "agreement": {"margin": 0.05, "all methods": {"on_each_member's_sign": {"agree": 3, "disagree": 0}, "on_each_pair's_order": {"agree": 2, "disagree": 0, "too_close_to_tell": 1}}, "rev-vdW-DF2 against r²SCAN+rVV10": {"on_each_member's_sign": {"agree": 3, "disagree": 0}, "on_each_pair's_order": {"agree": 2, "disagree": 0, "too_close_to_tell": 1}, "mean_difference": 0.117, "mean_absolute_difference_as_percent_of_the_mean_size": 10.9, "mean_absolute_difference_in_changes_between_members_as_percent_of_their_mean_size": 20.0}, "vdW-DF2 against r²SCAN+rVV10": {"on_each_member's_sign": {"agree": 3, "disagree": 0}, "on_each_pair's_order": {"agree": 2, "disagree": 0, "too_close_to_tell": 1}, "mean_difference": 0.34, "mean_absolute_difference_as_percent_of_the_mean_size": 31.8, "mean_absolute_difference_in_changes_between_members_as_percent_of_their_mean_size": 26.7}}}]}